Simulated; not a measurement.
{"series": "Pairs of Cu on a site of Ga with a defect on a site of Ga in zinc-blende GaAs, at the charge -1", "what_changes": "the partner", "about": "These values are gathered from the members' own records, and the series may have further members that aren't given here. A pair of members is compared in the methods that have both. The methods disagree on it if two put it in opposite orders, each by more than any stated margin, and it's otherwise too close to tell if one is within that margin. Signs are counted likewise. A percentage is null where the mean size is within the margin. Agreement between methods doesn't show that they're right.", "quantities": [{"quantity": "the relaxation volume with the Fermi level tied to the valence band's edge, in Å³", "methods_and_checks": ["Plane-wave PAW DFT, from supercells' stresses, with each method on its own lattice. Against measurements, and as a share of their mean size, HSE06 missed the volumes of 12 dopants in Si, Ge, GaAs and diamond by 20% on average, the pressure shifts of 16 levels in Si, Ge, GaAs and InP by 19%, and the traceless dipoles of 6 defects in Si and diamond by 26%, with every clear sign right. Most of those levels' shifts are largely the band's own. No other host was checked, and so no oxide or nitride."], "members": [{"member": "As on a site of Ga", "HSE06": 2.0, "DD-r²SCAN": 2.0, "r²SCAN": 2.0}, {"member": "Si on a site of Ga", "HSE06": -8.5, "DD-r²SCAN": -8.3, "r²SCAN": -8.7}, {"member": "Sn on a site of Ga", "HSE06": 6.2, "DD-r²SCAN": 6.1, "r²SCAN": 6.0}], "agreement": {"margin": 0.7, "all methods": {"on_each_member's_sign": {"agree": 3, "disagree": 0}, "on_each_pair's_order": {"agree": 3, "disagree": 0}}, "DD-r²SCAN against HSE06": {"on_each_member's_sign": {"agree": 3, "disagree": 0}, "on_each_pair's_order": {"agree": 3, "disagree": 0}, "mean_difference": 0.0333, "mean_absolute_difference_as_percent_of_the_mean_size": 1.8, "mean_absolute_difference_in_changes_between_members_as_percent_of_their_mean_size": 2.0}, "r²SCAN against HSE06": {"on_each_member's_sign": {"agree": 3, "disagree": 0}, "on_each_pair's_order": {"agree": 3, "disagree": 0}, "mean_difference": -0.133, "mean_absolute_difference_as_percent_of_the_mean_size": 2.4, "mean_absolute_difference_in_changes_between_members_as_percent_of_their_mean_size": 1.4}}}]}